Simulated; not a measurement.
{"series": "The 180° wall on (10-10), the zigzag inversion boundary IDB*, in AlN with about 12% of its Al replaced, in arrangement 1", "what_changes": "the guests", "about": "These values are gathered from the members' own records, and the series may have further members that aren't given here. A pair of members is compared in the methods that have both. The methods disagree on it if two put it in opposite orders, each by more than any stated margin, and it's otherwise too close to tell if one is within that margin. Signs are counted likewise. A percentage is null where the mean size is within the margin. Agreement between methods doesn't show that they're right.", "quantities": [{"quantity": "the wall's energy, in mJ/m²", "methods_and_checks": ["Plane-wave PAW DFT at 0 K in the DFT code. The structures are r²SCAN+rVV10's, and the other methods are single points on those, scaled to their own lattices. No directly measured wall energy was found to check these against."], "members": [{"member": "B", "r²SCAN+rVV10": 240.0, "r²SCAN": 225.0, "PBEsol": 244.0, "LDA": 261.0, "HSE06": 232.0}, {"member": "La", "note": "As those two cells relaxed, 1 of their 108 rows moved by over a third of a reversal, so the walls aren't all flat.", "r²SCAN+rVV10": 198.0, "r²SCAN": 186.0, "PBEsol": 183.0, "LDA": 197.0, "HSE06": 181.0}, {"member": "Sc", "r²SCAN+rVV10": 210.0, "r²SCAN": 200.0, "PBEsol": 202.0, "LDA": 212.0, "HSE06": 199.0}], "agreement": {"margin": 10.0, "all methods": {"on_each_member's_sign": {"agree": 3, "disagree": 0}, "on_each_pair's_order": {"agree": 3, "disagree": 0}}, "r²SCAN against r²SCAN+rVV10": {"on_each_member's_sign": {"agree": 3, "disagree": 0}, "on_each_pair's_order": {"agree": 3, "disagree": 0}, "mean_difference": -12.3, "mean_absolute_difference_as_percent_of_the_mean_size": 5.7, "mean_absolute_difference_in_changes_between_members_as_percent_of_their_mean_size": 11.9}, "PBEsol against r²SCAN+rVV10": {"on_each_member's_sign": {"agree": 3, "disagree": 0}, "on_each_pair's_order": {"agree": 3, "disagree": 0}, "mean_difference": -6.33, "mean_absolute_difference_as_percent_of_the_mean_size": 4.2, "mean_absolute_difference_in_changes_between_members_as_percent_of_their_mean_size": 45.2}, "LDA against r²SCAN+rVV10": {"on_each_member's_sign": {"agree": 3, "disagree": 0}, "on_each_pair's_order": {"agree": 3, "disagree": 0}, "mean_difference": 7.33, "mean_absolute_difference_as_percent_of_the_mean_size": 3.7, "mean_absolute_difference_in_changes_between_members_as_percent_of_their_mean_size": 52.4}, "HSE06 against r²SCAN+rVV10": {"on_each_member's_sign": {"agree": 3, "disagree": 0}, "on_each_pair's_order": {"agree": 3, "disagree": 0}, "mean_difference": -12.0, "mean_absolute_difference_as_percent_of_the_mean_size": 5.6, "mean_absolute_difference_in_changes_between_members_as_percent_of_their_mean_size": 21.4}}}, {"quantity": "the mean barrier to one step of the wall, in mJ/m²", "methods_and_checks": ["Plane-wave PAW DFT at 0 K in the DFT code. The structures are r²SCAN+rVV10's, and the other methods are single points on those, scaled to their own lattices. These barriers are for a periodic cell, and none has been checked against a measurement. In AlN eight defects' effects on one changed by 100% of their mean size, on average, in a cell of twice the area. The wall was held flat, so that all the rows of atoms in one plane reverse together. A wall that moves row by row meets lower barriers."], "members": [{"member": "B", "r²SCAN+rVV10": 501.0, "r²SCAN": 497.0, "PBEsol": 464.0, "LDA": 491.0, "HSE06": 494.0}, {"member": "La", "note": "As those two cells relaxed, 1 of their 108 rows moved by over a third of a reversal, so the walls aren't all flat.", "r²SCAN+rVV10": 564.0, "r²SCAN": 561.0, "PBEsol": 510.0, "LDA": 537.0, "HSE06": 558.0}, {"member": "Sc", "r²SCAN+rVV10": 504.0, "r²SCAN": 504.0, "PBEsol": 456.0, "LDA": 480.0, "HSE06": 498.0}], "agreement": {"margin": 10.0, "all methods": {"on_each_member's_sign": {"agree": 3, "disagree": 0}, "on_each_pair's_order": {"agree": 2, "disagree": 0, "too_close_to_tell": 1}}, "r²SCAN against r²SCAN+rVV10": {"on_each_member's_sign": {"agree": 3, "disagree": 0}, "on_each_pair's_order": {"agree": 2, "disagree": 0, "too_close_to_tell": 1}, "mean_difference": -2.33, "mean_absolute_difference_as_percent_of_the_mean_size": 0.4, "mean_absolute_difference_in_changes_between_members_as_percent_of_their_mean_size": 6.3}, "PBEsol against r²SCAN+rVV10": {"on_each_member's_sign": {"agree": 3, "disagree": 0}, "on_each_pair's_order": {"agree": 2, "disagree": 0, "too_close_to_tell": 1}, "mean_difference": -46.3, "mean_absolute_difference_as_percent_of_the_mean_size": 8.9, "mean_absolute_difference_in_changes_between_members_as_percent_of_their_mean_size": 27.0}, "LDA against r²SCAN+rVV10": {"on_each_member's_sign": {"agree": 3, "disagree": 0}, "on_each_pair's_order": {"agree": 2, "disagree": 0, "too_close_to_tell": 1}, "mean_difference": -20.3, "mean_absolute_difference_as_percent_of_the_mean_size": 3.9, "mean_absolute_difference_in_changes_between_members_as_percent_of_their_mean_size": 27.0}, "HSE06 against r²SCAN+rVV10": {"on_each_member's_sign": {"agree": 3, "disagree": 0}, "on_each_pair's_order": {"agree": 2, "disagree": 0, "too_close_to_tell": 1}, "mean_difference": -6.33, "mean_absolute_difference_as_percent_of_the_mean_size": 1.2, "mean_absolute_difference_in_changes_between_members_as_percent_of_their_mean_size": 1.6}}}]}